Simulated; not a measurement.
{"series": "Local modes of Mg_Hf–H_i(-1) across hosts", "what_changes": "the host", "about": "These values are gathered from the members' own records, and the series may have further members that aren't given here. A pair of members is compared in the methods that have both. The methods disagree on it if two put it in opposite orders, each by more than any stated margin, and it's otherwise too close to tell if one is within that margin. Signs are counted likewise. A percentage is null where the mean size is within the margin. Agreement between methods doesn't show that they're right.", "quantities": [{"quantity": "the harmonic wavenumber of the highest local vibrational mode of the defect's light atoms and their neighbours, in cm⁻¹", "methods_and_checks": ["Plane-wave PAW DFT in VASP, by finite displacements, in cells of 64 to 224 sites. Each method relaxes the defect itself, on one fixed lattice. A mode counts as local only outside the host's phonon bands, so a defect with none may still vibrate faster than one whose mode lies in a gap between them. Another method's value is for the mode that is highest in r²SCAN, though it may not be that method's own highest. It's r²SCAN's value times their ratio, which may be from a smaller cell or fewer k-points. A small v is a vacancy. For modes of H, r²SCAN passed a check against 43 measured lines, mostly stretches, in Si, Ge, III–V and II–VI compounds and oxides. Taking the anharmonic fundamental where one is given, it was 3.3% off on average and 12% at worst, and its changes between defects in one host were 15% off, with the right sign in all 61 that were over 3%. Ten of those stretches have only a harmonic value, which was 5% too high on average. With the same anharmonic shifts, HSE06 was about 4% off (mostly too high), PBEsol 6% (mostly too low) and RPBE 3%."], "members": [{"member": "Hf₀.₅Zr₀.₅O₂ in hafnia's polar orthorhombic form, with Hf and Zr in alternate (001) planes", "note": "In r²SCAN it lies 364% above the host's phonon bands. The light atom with the largest share is H (94%), which is nearest to O at 0.97 Å and Zr at 2.47 Å.", "r²SCAN": 3638.0, "HSE06": 3709.0, "PBEsol": 3448.0, "RPBE": 3560.0}, {"member": "monoclinic HfO₂", "note": "In r²SCAN it lies 287% above the host's phonon bands. The light atom with the largest share is H (94%), which is nearest to O at 0.99 Å and Mg at 2.09 Å.", "r²SCAN": 3172.0, "HSE06": 3298.0, "PBEsol": 2779.0, "RPBE": 2937.0}, {"member": "polar orthorhombic HfO₂", "note": "In r²SCAN it lies 364% above the host's phonon bands. The light atom with the largest share is H (94%), which is nearest to O at 0.97 Å and Hf at 2.46 Å.", "r²SCAN": 3646.0, "HSE06": 3715.0, "PBEsol": 3451.0, "RPBE": 3563.0}], "agreement": {"margin": 10.0, "all methods": {"on_each_member's_sign": {"agree": 3, "disagree": 0}, "on_each_pair's_order": {"agree": 2, "disagree": 0, "too_close_to_tell": 1}}, "HSE06 against r²SCAN": {"on_each_member's_sign": {"agree": 3, "disagree": 0}, "on_each_pair's_order": {"agree": 2, "disagree": 0, "too_close_to_tell": 1}, "mean_difference": 88.7, "mean_absolute_difference_as_percent_of_the_mean_size": 2.5, "mean_absolute_difference_in_changes_between_members_as_percent_of_their_mean_size": 12.0}, "PBEsol against r²SCAN": {"on_each_member's_sign": {"agree": 3, "disagree": 0}, "on_each_pair's_order": {"agree": 2, "disagree": 0, "too_close_to_tell": 1}, "mean_difference": -259.0, "mean_absolute_difference_as_percent_of_the_mean_size": 7.4, "mean_absolute_difference_in_changes_between_members_as_percent_of_their_mean_size": 42.8}, "RPBE against r²SCAN": {"on_each_member's_sign": {"agree": 3, "disagree": 0}, "on_each_pair's_order": {"agree": 2, "disagree": 0, "too_close_to_tell": 1}, "mean_difference": -132.0, "mean_absolute_difference_as_percent_of_the_mean_size": 3.8, "mean_absolute_difference_in_changes_between_members_as_percent_of_their_mean_size": 33.1}}}]}